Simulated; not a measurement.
{"material": "perovskite BiScO₃, stress-free", "wanted": "its energy against competing phases", "series": ["perovskite AScO₃, stress-free: A changes", "perovskite BiMO₃, stress-free: M changes"], "method": "Plane-wave PAW DFT in VASP 6.6.1 (a patched build, r10 and r13), at 0 K and without spin, in a neutral periodic cell, Bi₄Sc₄O₁₂. It has a cutoff of 600 eV, mostly the GW potentials, a correction for Pulay stress, and 16 k-points, moved a quarter of a step off Γ. The learned potential PET-MAD searched for distortions from 34 shaken starts, and PBEsol relaxed its lowest 2 minima and went on from the lowest. Each functional relaxed the atoms and the lattice itself, and went on downhill wherever a vibration at Γ was unstable, alone or with a strain, whose stiffness was taken from the learned potential. So only distortions with this cell's period were tried. PBEsol had put another form of the perovskite cell, with 2.3% less volume, within 20 meV per formula unit of its own, so r²SCAN+rVV10 and the LDA then relaxed it too. Since the functionals then had different forms of the perovskite cell, r²SCAN+rVV10, PBEsol and the LDA each relaxed another functional's form too. That gave no minimum of this phase over 0.5 meV per formula unit below the one that each functional already had, which may be such a form itself. Each functional's values are for the lowest minimum of this phase that it reached, to within 0.5 meV per formula unit, and any force constants that it takes from PBEsol are for PBEsol's own relaxation of that form or of its start. Each other phase has its own search and relaxations, in a cell and on a k-mesh of its own. The ilmenite-type, 4H hexagonal and defect-pyrochlore cells had no test of their vibrations in DFT. Since the functionals then had different forms of the ilmenite-type cell, r²SCAN+rVV10, PBEsol and the LDA each relaxed another functional's form too. HSE06's energies are for the r²SCAN+rVV10 structures, as PBEsol's on a fine k-mesh plus the hybrid's change from it on a coarse one.", "definitions": "A formula unit is that of the undoped host, BiScO₃, with its share of any added or missing atoms. Energies have no zero-point or thermal part, and no surfaces. A cell's framework is the bonds of the cations on Sc's sites, up to 1.3 times each one's mean length. The cell counts as its phase while it keeps most of the ideal framework's bonds, gains few others, and keeps roughly its shape, so it may be tilted, distorted, or rebuilt around a dopant. Coordinations are Hoppe's effective ones.", "known_errors": ["These energies have no check against measurements for such oxides.", "In four cases, finer k-meshes moved these energies by up to 1.5 meV per formula unit (6% of that difference), and HSE06's by up to 4 meV (1% of that one).", "The learned potential slightly favours polar forms. Of the first 135 cells that were searched again from another seed, two ended lower, by 1 and 4 meV per formula unit. "], "doubts": ["Some of these results are doubtful; see the notes after them."], "the ilmenite-type phase's energy over the perovskite one's, in meV per formula unit": {"r²SCAN+rVV10": 310.4, "PBEsol": 286.0, "LDA": 306.9, "HSE06": 141.6, "methods_agree_on_the_sign": "yes"}, "the 4H hexagonal phase's energy over the perovskite one's, in meV per formula unit": {"r²SCAN+rVV10": 384.9, "PBEsol": 342.0, "LDA": 387.5, "HSE06": 289.8, "methods_agree_on_the_sign": "yes"}, "the defect-pyrochlore phase's energy over the perovskite one's, in meV per formula unit": {"r²SCAN+rVV10": 577.2, "PBEsol": 561.9, "LDA": 629.8, "HSE06": 457.5, "methods_agree_on_the_sign": "yes"}, "each_phase_in_r²SCAN+rVV10": {"perovskite": {"space_group": "R3c", "a_b_c_A": [4.076, 4.076, 4.076], "volume_per_formula_unit_A3": 67.71, "mean_bond_A_and_coordination": {"Bi": [2.366, 5.6], "Sc": [2.103, 5.8]}, "framework's_bonds": {"ideal": 24, "lost": 0, "new": 0}, "largest_shift_from_an_ideal_site_A": 0.75, "HSE06_gap_eV": 4.25}, "ilmenite-type": {"space_group": "R-3", "a_b_c_A": [5.425, 5.425, 17.959], "volume_per_formula_unit_A3": 76.29, "mean_bond_A_and_coordination": {"Bi": [2.111, 3.0], "Sc": [2.105, 6.0]}, "framework's_bonds": {"ideal": 12, "lost": 0, "new": 0}, "largest_shift_from_an_ideal_site_A": 0.38, "HSE06_gap_eV": 4.05}, "4H hexagonal": {"space_group": "P31c", "a_b_c_A": [5.735, 5.735, 10.173], "volume_per_formula_unit_A3": 72.44, "mean_bond_A_and_coordination": {"Bi": [2.279, 4.3], "Sc": [2.09, 5.6]}, "framework's_bonds": {"ideal": 24, "lost": 0, "new": 0}, "largest_shift_from_an_ideal_site_A": 1.4, "HSE06_gap_eV": 4.51}, "defect-pyrochlore": {"space_group": "P1", "a_b_c_A": [8.964, 11.285, 11.795], "volume_per_formula_unit_A3": 74.2, "mean_bond_A_and_coordination": {"Bi": [2.189, 3.6], "Sc": [2.091, 5.4]}, "framework's_bonds": {"ideal": 24, "lost": 3, "new": 2}, "largest_shift_from_an_ideal_site_A": 2.53, "HSE06_gap_eV": 3.9}}, "notes_on_the_results": {"doubts": ["The perovskite cell ends in another form in the LDA than in r²SCAN+rVV10 and PBEsol, so their values are for different structures, in which some distances differ by about 0.6 Å or more, even at one volume.", "The ilmenite-type cell ends in another form in r²SCAN+rVV10 than in PBEsol and the LDA, so their values are for different structures, in which some distances differ by about 1.0 Å or more, even at one volume.", "The defect-pyrochlore cell is partly rebuilt, since its framework has 2 bonds that the ideal phase lacks.", "The defect-pyrochlore cell is at the edge of what counts as that phase, since in r²SCAN+rVV10, PBEsol and the LDA its bonds or its shape have changed by more than the search itself allowed."]}, "run_times": ["a search with the learned potential PET-MAD, 4 runs (10 to 20 atoms): 46 to 129 s each on 16 vCPUs (AMD EPYC).", "PBEsol relaxation in VASP, 14 runs (10 to 20 atoms): 82 to 335 s each on 16 vCPUs (AMD EPYC, Intel Xeon).", "PBEsol forces on displaced atoms in VASP, 4 runs (20 atoms): 828 to 1,398 s each on 16 vCPUs (AMD EPYC, Intel Xeon).", "r²SCAN+rVV10 relaxation in VASP, 7 runs (10 to 20 atoms): 365 to 1,327 s each on 16 vCPUs (AMD EPYC, Intel Xeon).", "PBEsol permittivity and Born charges by perturbation theory in VASP, 3 runs (20 atoms): 1,178 to 1,211 s each on 16 vCPUs (AMD EPYC).", "r²SCAN+rVV10 forces on displaced atoms in VASP, 2 runs (20 atoms): 960 to 1,034 s each on 16 vCPUs (Intel Xeon).", "LDA relaxation in VASP, 8 runs (10 to 20 atoms): 121 to 851 s each on 16 vCPUs (AMD EPYC, Intel Xeon).", "LDA forces on displaced atoms in VASP, 3 runs (20 atoms): 486 to 638 s each on 16 vCPUs (AMD EPYC).", "r²SCAN+rVV10 relaxation under constant forces in VASP, 2 runs (20 atoms): 1,238 to 1,288 s each on 16 vCPUs (AMD EPYC, Intel Xeon).", "r²SCAN+rVV10 levels on a fine mesh in VASP (20 atoms): 361 s on 16 vCPUs (AMD EPYC).", "PBEsol relaxation under constant forces in VASP, 2 runs (20 atoms): 227 to 260 s each on 16 vCPUs (AMD EPYC).", "PBEsol levels on a fine mesh in VASP, 5 runs (10 to 20 atoms): 76 to 261 s each on 16 vCPUs (AMD EPYC, Intel Xeon).", "LDA permittivity and Born charges by perturbation theory in VASP (20 atoms): 941 s on 16 vCPUs (AMD EPYC).", "LDA relaxation under constant forces in VASP (20 atoms): 256 s on 16 vCPUs (AMD EPYC).", "LDA levels on a fine mesh in VASP (20 atoms): 249 s on 16 vCPUs (AMD EPYC).", "HSE06 single point in VASP, 4 runs (10 to 20 atoms): 259 to 766 s each on 32 vCPUs (AMD EPYC, Intel Xeon).", "dielectric-dependent hybrid single point in VASP (20 atoms): 573 s on 32 vCPUs (AMD EPYC)."]}